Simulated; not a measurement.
{"series": "Single impacts of Ar on amorphous SiO₂ with 1.4 free OH per nm², along the normal, aimed at point 2 of an evenly scattered sequence", "what_changes": "the impact's energy", "about": "These values are gathered from the members' own records, and the series may have further members that aren't given here. A pair of members is compared in the methods that have both. The methods disagree on it if two put it in opposite orders, each by more than any stated margin, and it's otherwise too close to tell if one is within that margin. Signs are counted likewise. A percentage is null where the mean size is within the margin. Agreement between methods doesn't show that they're right.", "quantities": [{"quantity": "the greatest kinetic energy of any of the slab's atoms, in eV", "methods_and_checks": ["Each value is from one trajectory of a neutral atom into a slab at rest, by Born–Oppenheimer dynamics in VASP in the functional that is named. It hasn't been checked against measurements."], "members": [{"member": "25 eV", "note": "Its own record lists a doubt.", "r²SCAN": 3.47}, {"member": "50 eV", "note": "Its own record lists a doubt.", "r²SCAN": 11.92}]}, {"quantity": "the potential energy at the step with the greatest force on the projectile, in eV", "methods_and_checks": ["Single points in VASP on structures from one r²SCAN trajectory for each member, counted from the slab at rest and the projectile far away. All the methods share those structures, and what an impact leaves is partly chance, so their agreement doesn't make a jump between members a trend. No such energy has been checked against a measurement."], "members": [{"member": "25 eV", "note": "Its own record lists a doubt.", "r²SCAN": 15.14, "r²SCAN+rVV10": 14.92, "PBEsol": 14.29, "RPBE": 15.78}, {"member": "50 eV", "note": "Its own record lists a doubt.", "r²SCAN": 24.21, "r²SCAN+rVV10": 24.0, "PBEsol": 23.03, "RPBE": 24.85}], "agreement": {"margin": 0.2, "all methods": {"on_each_member's_sign": {"agree": 2, "disagree": 0}, "on_each_pair's_order": {"agree": 1, "disagree": 0}}, "r²SCAN+rVV10 against r²SCAN": {"on_each_member's_sign": {"agree": 2, "disagree": 0}, "on_each_pair's_order": {"agree": 1, "disagree": 0}, "mean_difference": -0.215, "mean_absolute_difference_as_percent_of_the_mean_size": 1.1, "mean_absolute_difference_in_changes_between_members_as_percent_of_their_mean_size": 0.1}, "PBEsol against r²SCAN": {"on_each_member's_sign": {"agree": 2, "disagree": 0}, "on_each_pair's_order": {"agree": 1, "disagree": 0}, "mean_difference": -1.02, "mean_absolute_difference_as_percent_of_the_mean_size": 5.2, "mean_absolute_difference_in_changes_between_members_as_percent_of_their_mean_size": 3.6}, "RPBE against r²SCAN": {"on_each_member's_sign": {"agree": 2, "disagree": 0}, "on_each_pair's_order": {"agree": 1, "disagree": 0}, "mean_difference": 0.64, "mean_absolute_difference_as_percent_of_the_mean_size": 3.3, "mean_absolute_difference_in_changes_between_members_as_percent_of_their_mean_size": 0.0}}}]}